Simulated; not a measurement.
{"series": "Bi clusters on Cu(111)", "what_changes": "the number of atoms", "about": "These values are gathered from the members' own records, and the series may have further members that aren't given here. A pair of members is compared in the methods that have both. The methods disagree on it if two put it in opposite orders, each by more than any stated margin, and it's otherwise too close to tell if one is within that margin. Signs are counted likewise. A percentage is null where the mean size is within the margin. Agreement between methods doesn't show that they're right.", "quantities": [{"quantity": "binding of the last atom, against a lone adatom, in eV", "methods_and_checks": ["Slab DFT in our DFT code, on the lowest flat and heaped clusters that a search with learned potentials and DFT found. Each semilocal method relaxed those, and any hybrid's or VASP's values are single points. A positive binding is a gain. One that breaks or much stretches a bond of the slab counts as reacted, and is used only where no other was found, or where most clusters react. A cluster is heaped if an atom sits on top of others, or stands over 1.2 Å above one and clearly further from the slab, so an upright one counts. Any other is called flat, and can be tilted, puckered or even three-dimensional. Either may be a saddle. This method missed our own marks against measurements. In r²SCAN+rVV10, dimers' binding on metals had a median error of 47% (0.09 eV; always guessing the measured median gives 34%), too strong in 6 of 14, with the right sign in 10 of 11 changes over 0.1 eV. Lone atoms' binding, nearly all on metals, had a median error of 26% (0.53 eV; always guessing the measured median gives 15%), too strong in 21 of 26, with the right sign in 48 of 62 changes over 0.1 eV. Whether the flat cluster of six is the lower gave the observed wetting in 50 of 59 pairs, and wrongly said 'wets' in 9 and 'does not wet' in 0, while guessing that metals alone are wetted gets 50. No nitride, silica or passivated face was among these. The search can miss a form's lowest cluster, and the slab, its mesh or a sheet's cell can be too small. A search of twice the effort from another seed, on 25 random pairs whose surface mostly stays intact, ended over 0.1 eV lower for 8 of 129 structures and as much higher for 1 (by at most 1.2 eV, or 11% of that one's binding against free atoms). It found 6 forms that the first hadn't, and missed 3. With a denser mesh (and a metal one layer thicker) or a wider sheet, the binding per atom of 12 clusters of four against free atoms moved by at most 0.09 eV (2%). Heaped less flat moved by at most 0.11 eV (10% of its mean size), but for one case whose new search missed the lowest heap, by 2.0 eV."], "members": [{"member": "2 atoms", "r²SCAN+rVV10": 0.3, "RPBE": 0.26, "PBEsol": 0.35}, {"member": "3 atoms", "r²SCAN+rVV10": 0.47, "RPBE": 0.48, "PBEsol": 0.54}, {"member": "4 atoms", "note": "Its own record lists doubts.", "r²SCAN+rVV10": 0.39, "RPBE": 0.27, "PBEsol": 0.4}], "agreement": {"margin": 0.05, "all methods": {"on_each_member's_sign": {"agree": 3, "disagree": 0}, "on_each_pair's_order": {"agree": 2, "disagree": 0, "too_close_to_tell": 1}}, "RPBE against r²SCAN+rVV10": {"on_each_member's_sign": {"agree": 3, "disagree": 0}, "on_each_pair's_order": {"agree": 2, "disagree": 0, "too_close_to_tell": 1}, "mean_difference": -0.05, "mean_absolute_difference_as_percent_of_the_mean_size": 14.7, "mean_absolute_difference_in_changes_between_members_as_percent_of_their_mean_size": 76.5}, "PBEsol against r²SCAN+rVV10": {"on_each_member's_sign": {"agree": 3, "disagree": 0}, "on_each_pair's_order": {"agree": 2, "disagree": 0, "too_close_to_tell": 1}, "mean_difference": 0.0433, "mean_absolute_difference_as_percent_of_the_mean_size": 11.2, "mean_absolute_difference_in_changes_between_members_as_percent_of_their_mean_size": 35.3}}}]}